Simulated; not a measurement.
{"formula": "K2RaTa2O7", "space_group": "I4/mmm", "property": "effective masses", "method": {"name": "r²SCAN without spin–orbit coupling or phonons, as the bare bands' conductivity masses, averaged over each edge's carriers at 300 K", "program": "The DFT code and BoltzTraP2 26.3.1", "known_error": "In our tests against HSE06 with spin–orbit coupling, r²SCAN's mean masses were 8% off for the electrons of 12 semiconductors and 13% off for the holes of nine, which were mostly too light."}, "notes": ["A carrier's mass is the harmonic mean over directions.", "The distance to the next band is the least at one k-point, among the states within 0.1 eV of the edge.", "Spin–orbit coupling on its heavy atoms can change the masses markedly.", "Values are capped at 50 mₑ. A heavier mass is only rough, and the interpolation's noise can make it far too light.", "Coordinates of k are in the reciprocal axes of the conventional cell.", "The remaining notes are on the crystal's structure and ground state.", "Nearly all the compounds of Ra from which the hull is built are copies of like elements' compounds, so a missing competing phase is likelier than usual.", "The gap in r²SCAN is typically 20 to 30% too narrow, by our tests.", "With spin–orbit coupling a gap in r²SCAN is usually too narrow, so it needn't be nearer the real one than the gap without."], "values": {"electron_mass_mₑ": 0.49, "electron_masses_by_direction_mₑ": {"in the ab plane": 0.32, "along c": "over 50"}, "electron_density_of_states_mass_mₑ": 1.3, "effective_density_of_conduction_states_at_300_K_per_cm3": 3.7e+19, "conduction_bottom_at": "Γ", "distance_to_the_next_conduction_band_eV": 0.04, "hole_mass_mₑ": 2.2, "hole_masses_by_direction_mₑ": {"in the ab plane": 1.5, "along c": "over 50"}, "hole_density_of_states_mass_mₑ": 5.0, "effective_density_of_valence_states_at_300_K_per_cm3": 2.8e+20, "valence_top_at": "zone-boundary point k = (0.5, 0.5, 0)", "distance_to_the_next_valence_band_eV": 0.0}, "structure": {"cell": {"a": 4.031, "c": 22.099}, "sites": [["K", "4e", 0, 0, 0.1932], ["Ra", "2a", 0, 0, 0], ["Ta", "4e", 0, 0, 0.3993], ["O", "2b", 0, 0, 0.5], ["O", "4e", 0, 0, 0.3163], ["O", "8g", 0, 0.5, 0.094]], "relaxed_in": "r²SCAN", "starting_structure": "a guess, made by putting other elements into another crystal's structure, with its cell estimated from like compounds, by learned potentials and a fit to DFT's volumes"}, "ground_state": {"method": "r²SCAN", "program": "dft", "energy_above_hull_meV_per_atom": 0, "magnetic_order": "none"}, "notes_on_the_results": {"notes": ["Electrons, whose edge lies at Γ: 0.32 mₑ in the ab plane and 8800 along c, with a harmonic mean of 0.49. Their density-of-states mass, with all bands and valleys, is 1.28 mₑ. At the edge's own wavevector, the next band lies 0.04 eV higher. Among the states within 0.1 eV of the edge, that vertical distance is no smaller.", "Holes, whose edge lies at the zone-boundary point k = (0.5, 0.5, 0): 1.47 mₑ in the ab plane and 540 along c, with a harmonic mean of 2.20. Their density-of-states mass, with all bands and valleys, is 5.04 mₑ. At the edge's own wavevector, the next band lies 0.01 eV lower. Among the states within 0.1 eV of the edge, that vertical distance falls to zero."]}, "run_times": {"this_property": ["r²SCAN single point with band energies, 2 runs (12 atoms, 49 k-points): 7 s (bands at 2 k-points) and 21 s (bands at 40 k-points) on 4 vCPUs (Intel Xeon).", "r²SCAN single point with band energies, 5 runs (12 atoms, 49 k-points): from 7 s (bands at 116 k-points) to 15 s (bands at 320 k-points) on 16 vCPUs (Intel Xeon), summing to 56 s.", "BoltzTraP2, band interpolation and Boltzmann transport (12 atoms, 4 bands, 479 irreducible k-points): 21 s on 4 vCPUs (Intel Xeon).", "Together these used 18 vCPU-minutes."]}}